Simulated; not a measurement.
{"material": "P4/mmm K₂PdCl₄(111) on Pmc2₁ ScAlN₂(010) [wurtzite (10-10)]", "family": "junctions of semiconductors and insulators", "design": {"substrate": "ScAlN2", "film": "K2PdCl4", "fit": 1}, "method": "One abrupt interface between two stoichiometric slabs in vacuum, at 0 K, with the film strained to the substrate. Indices are on the axes of each space group's standard setting. Each crystal was relaxed beforehand in r²SCAN+rVV10 in VASP. The learned potential PET-MAD ranked its faces and endings, and with D3 chose the arrangement, and but for magnetic metals and some other magnets set the film's thinning and inner displacements and each slab's far face, which DFT holds as they are. r²SCAN+rVV10 in our DFT code (PAW, 480 eV, dipole correction) relaxed up to 6 Å on each side of the interface, and the same atoms of each slab alone, for up to three pairs of endings. The values are those of the pair with the highest work of separation less the cost of its two cuts, which is the potential's less what the bare slabs gain in DFT. Band edges are those of the unstrained bulk crystals in HSE06, plus any spin–orbit shift from r²SCAN in VASP, lined up by the atoms' potentials in each slab's middle, and followed to the interface along any field there.", "check_against_measurements": {"summary": "The valence offsets were compared with published measurements on 103 pairs, whatever face was measured, and the conduction offsets on 40, many of them derived from measured gaps. They were 0.91 and 0.93 eV off (root mean square). Half of the valence offsets were within 0.38 eV, but 19 missed by over 1 eV, and the worst by 3.9 eV. Sorted afterwards, those with a face that is said to be made neutral by a partly filled plane, or with a warning of a field, did no better than predicting no change, and those with a gap of over 6 eV were about 1.2 eV off. The work and the dipole are unchecked. About a fifth of the library was added after this comparison: most of its magnets, ordered alloys and semimetals, every crystal of over 24 atoms, and those with Pr, Nd or a noble gas.", "properties": {"valence offset": {"bar": "missed, with a mean error in a change of 0.92 eV, against a bar of 0.35 and 1.76 for predicting no change", "least_change_taken_as_resolved": "0.95 eV"}, "conduction offset": {"bar": "missed, with a mean error in a change of 0.70 eV, against a bar of 0.35 and 1.42 for predicting no change", "least_change_taken_as_resolved": "0.95 eV"}}}, "warnings": ["Under this face, ScAlN₂'s ordered cell has planes with unlike shares of Sc and Al, where a random alloy's are alike. So its bare levels and the values belong to this ordering and ending, and needn't be the alloy's.", "ScAlN₂ is a small ordered cell, which stands for a crystal whose mixed atoms are usually disordered. Its gap and band edges may differ from a random one's by a few tenths of an eV.", "Nothing tests how far the two crystals would react in time, or whether this interface could be grown. Other faces, endings or oxygen contents can give very different values."], "caution": "Some of these results are doubtful; see the notes after them.", "substrate": {"formula": "ScAlN2", "space_group": "Pmc2_1", "lattice_lengths_A": [3.322, 5.916, 4.934], "face": "(010)", "cells_in_the_ending": 1, "outer_planes_before_relaxing": "ScN, AlN at 1.0 Å, AlN at 2.8 Å", "on_the_relaxed_bare_face": "each element's outermost atom lies at a depth of 0.0 Å for Sc, 0.0 Å for N and 0.9 Å for Al", "hse06_gap_eV": 4.21, "r2scan_rvv10_gap_without_spin_orbit_coupling_eV": 3.37, "spin_orbit_coupling_included": false, "bare_ionisation_energy_eV": 4.51, "bare_electron_affinity_eV": 0.3}, "film": {"formula": "K2PdCl4", "space_group": "P4/mmm", "lattice_lengths_A": [7.004, 7.004, 4.011], "face": "(111)", "cells_in_the_ending": 1, "outer_planes_before_relaxing": "Cl, K₂PdCl₂ at 1.5 Å, Cl₂ at 3.0 Å (the cut goes through a plane of Cl₂, and leaves it partly filled, with Cl)", "on_the_relaxed_bare_face": "each element's outermost atom lies at a depth of 0.0 Å for Cl, 1.3 Å for Pd and 1.4 Å for K", "note": "The lattice lengths are the unstrained crystal's, and the bare levels the strained film's.", "hse06_gap_eV": 3.05, "r2scan_rvv10_gap_without_spin_orbit_coupling_eV": 1.65, "spin_orbit_coupling_included": true, "bare_ionisation_energy_eV": 7.25, "bare_electron_affinity_eV": 4.2}, "fit": "1 cell of K₂PdCl₄(111) on 4 of ScAlN₂(010), with [10-1] along [20-1], in 65.6 Å² and 170 atoms; the film is strained by +4.2% and −0.4% in the plane and −1.4% along its normal", "values": {"valence_offset_eV": -1.86, "conduction_offset_eV": -3.03, "work_of_separation_J_per_m2": 1.32, "shortest_distance_across_A": 2.03, "interface_dipole_eV": 0.87, "alignment": "staggered (type II), with the lower conduction edge in K₂PdCl₄ and the higher valence edge in ScAlN₂"}, "standard_errors": {}, "definitions": {"valence_offset_eV": "The film's valence edge less the substrate's.", "conduction_offset_eV": "The film's conduction edge less the substrate's.", "work_of_separation_J_per_m2": "The energy to part the interface into two relaxed slabs, with the film still strained.", "shortest_distance_across_A": "The shortest distance between an atom of the substrate and one of the film.", "interface_dipole_eV": "How far joining raises the film's levels against the substrate's, from where a common vacuum level puts them."}, "search": ["the learned potential PET-MAD, with D3's dispersion, relaxed 32 placings, and has a work of separation of 1.47 J/m² for this one", "ScAlN₂ ends, before relaxing and in one cell of its face, in ScN, AlN at 1.0 Å, AlN at 2.8 Å", "K₂PdCl₄ ends, before relaxing and in one cell of its face, in Cl, K₂PdCl₂ at 1.5 Å, Cl₂ at 3.0 Å (the cut goes through a plane of Cl₂, and leaves it partly filled, with Cl)", "ScAlN₂'s indices are on its ordered cell's axes, and its (010) is the (10-10) face of its parent wurtzite"], "other_endings": [], "bonding": "shortest distance across 2.03 Å (Pd–N, the film's atom first); contacts within 1.17 times their covalent radii and 0.7 Å of both atoms' shortest: Pd–N 1.5 per nm² at 2.03 Å, Cl–Sc 9.2 per nm² at 2.59–3.06 Å, K–N 1.5 per nm² at 2.74 Å", "structure": {"cell_A": [[6.643, 4.934, 0.0], [-6.643, 4.934, 0.0], [0.0, 0.0, 56.0]], "symbols": "Sc N Al N N Al N Sc Sc N Al N N Al N Sc Sc N Al N N Al N Sc Sc N Al N N Al N Sc Sc N Al N N Al N Sc Sc N Al N N Al N Sc Sc N Al N N Al N Sc Sc N Al N N Al N Sc Sc N Al N N Al N Sc Sc N Al N N Al N Sc Sc N Al N N Al N Sc Sc N Al N N Al N Sc Sc N Al N N Al N Sc Sc N Al N N Al N Sc Sc N Al N N Al N Sc Sc N Al N N Al N Sc Cl K K Pd Cl Cl Cl Cl K K Pd Cl Cl Cl Cl K K Pd Cl Cl Cl Cl K K Pd Cl Cl Cl Cl K K Pd Cl Cl Cl Cl K K Pd Cl Cl Cl", "substrate_atoms": 128, "positions_from_the_learned_potential_A": [[-3.33, 4.9, 7.58], [3.32, 2.86, 7.61], [-1.67, 7.37, 8.45], [-1.67, 5.45, 8.59], [-1.67, 7.9, 10.26], [4.98, 4.84, 10.38], [-3.33, 5.24, 11.29], [3.32, 2.47, 11.33], [-3.32, 4.94, 13.4], [3.32, 2.77, 13.45], [-1.66, 7.31, 14.38], [-1.66, 5.43, 14.5], [-1.66, 7.9, 16.15], [4.98, 4.84, 16.27], [-3.32, 5.24, 17.19], [3.32, 2.47, 17.24], [-3.32, 4.94, 19.32], [3.32, 2.77, 19.37], [-1.66, 7.31, 20.29], [-1.66, 5.43, 20.41], [-1.66, 7.9, 22.06], [4.98, 4.84, 22.18], [-3.32, 5.24, 23.11], [3.32, 2.47, 23.16], [-3.32, 4.93, 25.22], [3.32, 2.78, 25.26], [-1.68, 7.3, 26.19], [-1.65, 5.43, 26.27], [-1.74, 7.88, 27.96], [4.95, 4.85, 28.09], [-3.31, 5.17, 28.9], [-3.34, 7.23, 29.13], [-0.01, 9.84, 7.58], [-0.01, 2.86, 7.61], [1.65, 2.43, 8.45], [-4.99, 5.45, 8.59], [1.66, 2.97, 10.26], [1.66, 4.84, 10.38], [-0.0, 0.31, 11.29], [-0.0, 2.47, 11.33], [0.0, 0.0, 13.4], [0.0, 2.77, 13.45], [1.66, 2.38, 14.38], [-4.98, 5.43, 14.5], [1.66, 2.96, 16.15], [1.66, 4.84, 16.27], [0.0, 0.31, 17.19], [-0.0, 2.47, 17.24], [0.0, 0.0, 19.32], [0.0, 2.77, 19.37], [1.66, 2.38, 20.29], [-4.98, 5.43, 20.41], [1.66, 2.96, 22.06], [1.66, 4.84, 22.18], [0.0, 0.31, 23.11], [-0.0, 2.47, 23.16], [-0.01, 0.01, 25.23], [0.0, 2.78, 25.27], [1.67, 2.41, 26.21], [-4.98, 5.47, 26.26], [1.69, 2.96, 28.02], [1.62, 4.9, 28.16], [-0.01, 0.27, 28.89], [0.05, 2.3, 29.06], [-0.01, 4.9, 7.58], [-0.01, 7.8, 7.61], [1.65, 7.37, 8.45], [1.65, 5.45, 8.59], [1.66, 7.9, 10.26], [-4.99, 4.84, 10.38], [-0.0, 5.24, 11.29], [-0.0, 7.41, 11.33], [-0.0, 4.94, 13.4], [-0.0, 7.71, 13.45], [1.66, 7.31, 14.38], [1.66, 5.43, 14.5], [1.66, 7.9, 16.15], [-4.98, 4.84, 16.27], [0.0, 5.24, 17.19], [0.0, 7.4, 17.24], [-0.0, 4.94, 19.32], [-0.0, 7.71, 19.37], [1.66, 7.31, 20.29], [1.66, 5.43, 20.41], [1.66, 7.9, 22.06], [-4.98, 4.84, 22.18], [0.0, 5.24, 23.11], [0.0, 7.4, 23.16], [0.01, 4.94, 25.23], [-0.0, 7.7, 25.26], [1.66, 7.29, 26.18], [1.67, 5.41, 26.33], [1.64, 7.93, 27.91], [-5.0, 4.88, 28.03], [-0.0, 5.46, 28.96], [-0.03, 7.55, 29.05], [3.32, 4.9, 7.58], [-3.33, 2.86, 7.61], [-1.67, 2.43, 8.45], [4.98, 5.45, 8.59], [-1.67, 2.97, 10.26], [-1.67, 4.84, 10.38], [3.32, 5.24, 11.29], [-3.33, 2.47, 11.33], [3.32, 4.94, 13.4], [-3.32, 2.77, 13.45], [-1.66, 2.38, 14.38], [4.98, 5.43, 14.5], [-1.66, 2.96, 16.15], [-1.66, 4.84, 16.27], [3.32, 5.24, 17.19], [-3.32, 2.47, 17.24], [3.32, 4.94, 19.32], [-3.32, 2.77, 19.37], [-1.66, 2.38, 20.29], [4.98, 5.43, 20.41], [-1.66, 2.96, 22.06], [-1.66, 4.84, 22.18], [3.32, 5.24, 23.11], [-3.32, 2.47, 23.16], [3.32, 4.94, 25.23], [-3.32, 2.76, 25.27], [-1.65, 2.39, 26.22], [4.97, 5.44, 26.31], [-1.58, 2.99, 28.0], [-1.58, 4.91, 28.08], [3.32, 5.44, 28.96], [-3.34, 2.77, 29.0], [3.88, 5.22, 48.42], [-1.4, 7.79, 47.01], [-1.39, 2.65, 47.02], [1.99, 5.22, 47.08], [1.97, 7.54, 47.1], [1.97, 2.89, 47.09], [0.03, 5.21, 45.81], [-0.18, 0.28, 45.34], [1.27, 7.66, 43.99], [1.27, 2.77, 43.99], [4.59, 5.22, 43.96], [-2.06, 2.6, 43.98], [-2.05, 7.83, 43.96], [2.72, 5.21, 42.59], [-4.2, 5.21, 42.29], [-2.75, 2.75, 40.9], [-2.75, 7.68, 40.9], [-6.07, 5.21, 40.9], [0.55, 2.59, 40.91], [0.6, 7.83, 40.89], [5.35, 5.21, 39.52], [-1.57, 5.21, 39.21], [-0.11, 2.75, 37.83], [-0.12, 7.68, 37.83], [-3.44, 5.21, 37.83], [3.18, 2.59, 37.84], [-3.41, 2.9, 37.82], [-5.31, 5.21, 36.45], [1.06, 5.21, 36.14], [2.66, 2.77, 34.8], [2.67, 7.66, 34.85], [-0.82, 5.21, 34.8], [-0.71, 7.54, 34.7], [-0.72, 2.89, 34.65], [-2.74, 5.2, 33.43], [3.58, 5.24, 33.37], [-0.22, 5.12, 31.69], [-0.02, 0.23, 32.9], [3.43, 5.29, 30.99], [2.06, 7.27, 31.23], [-1.83, 8.19, 31.08], [1.35, 2.52, 31.28]], "relaxed_positions_A": [[-3.33, 4.9, 7.58], [3.32, 2.86, 7.61], [-1.67, 7.37, 8.45], [-1.67, 5.45, 8.59], [-1.67, 7.9, 10.26], [4.98, 4.84, 10.38], [-3.33, 5.24, 11.29], [3.32, 2.47, 11.33], [-3.32, 4.94, 13.4], [3.32, 2.77, 13.45], [-1.66, 7.31, 14.38], [-1.66, 5.43, 14.5], [-1.66, 7.9, 16.15], [4.98, 4.84, 16.27], [-3.32, 5.24, 17.19], [3.32, 2.47, 17.24], [-3.32, 4.94, 19.32], [3.32, 2.77, 19.37], [-1.66, 7.31, 20.29], [-1.66, 5.43, 20.41], [-1.66, 7.9, 22.06], [4.98, 4.84, 22.18], [-3.32, 5.24, 23.11], [3.32, 2.47, 23.16], [-3.32, 4.93, 25.22], [3.32, 2.79, 25.27], [-1.67, 7.3, 26.19], [-1.65, 5.42, 26.28], [-1.73, 7.88, 27.97], [4.97, 4.85, 28.09], [-3.31, 5.16, 28.91], [-3.33, 7.22, 29.1], [-0.01, 9.84, 7.58], [-0.01, 2.86, 7.61], [1.65, 2.43, 8.45], [-4.99, 5.45, 8.59], [1.66, 2.97, 10.26], [1.66, 4.84, 10.38], [-0.0, 0.31, 11.29], [-0.0, 2.47, 11.33], [0.0, 0.0, 13.4], [0.0, 2.77, 13.45], [1.66, 2.38, 14.38], [-4.98, 5.43, 14.5], [1.66, 2.96, 16.15], [1.66, 4.84, 16.27], [0.0, 0.31, 17.19], [0.0, 2.47, 17.24], [0.0, 0.0, 19.32], [0.0, 2.77, 19.37], [1.66, 2.38, 20.29], [-4.98, 5.43, 20.41], [1.66, 2.96, 22.06], [1.66, 4.84, 22.18], [0.0, 0.31, 23.11], [0.0, 2.47, 23.16], [-0.01, 0.01, 25.23], [0.0, 2.78, 25.28], [1.67, 2.4, 26.21], [-4.99, 5.46, 26.27], [1.68, 2.95, 28.02], [1.61, 4.89, 28.15], [-0.01, 0.29, 28.92], [0.05, 2.33, 29.07], [-0.01, 4.9, 7.58], [-0.01, 7.8, 7.61], [1.65, 7.37, 8.45], [1.65, 5.45, 8.59], [1.66, 7.9, 10.26], [-4.99, 4.84, 10.38], [-0.0, 5.24, 11.29], [-0.0, 7.41, 11.33], [0.0, 4.94, 13.4], [0.0, 7.71, 13.45], [1.66, 7.31, 14.38], [1.66, 5.43, 14.5], [1.66, 7.9, 16.15], [-4.98, 4.84, 16.27], [0.0, 5.24, 17.19], [0.0, 7.4, 17.24], [0.0, 4.94, 19.32], [0.0, 7.71, 19.37], [1.66, 7.31, 20.29], [1.66, 5.43, 20.41], [1.66, 7.9, 22.06], [-4.98, 4.84, 22.18], [0.0, 5.24, 23.11], [0.0, 7.4, 23.16], [0.01, 4.93, 25.22], [-0.0, 7.71, 25.27], [1.66, 7.29, 26.18], [1.67, 5.41, 26.34], [1.64, 7.92, 27.92], [-5.01, 4.88, 28.04], [-0.01, 5.42, 28.98], [-0.03, 7.51, 29.04], [3.32, 4.9, 7.58], [-3.33, 2.86, 7.61], [-1.67, 2.43, 8.45], [4.98, 5.45, 8.59], [-1.67, 2.97, 10.26], [-1.67, 4.84, 10.38], [3.32, 5.24, 11.29], [-3.33, 2.47, 11.33], [3.32, 4.94, 13.4], [-3.32, 2.77, 13.45], [-1.66, 2.38, 14.38], [4.98, 5.43, 14.5], [-1.66, 2.96, 16.15], [-1.66, 4.84, 16.27], [3.32, 5.24, 17.19], [-3.32, 2.47, 17.24], [3.32, 4.94, 19.32], [-3.32, 2.77, 19.37], [-1.66, 2.38, 20.29], [4.98, 5.43, 20.41], [-1.66, 2.96, 22.06], [-1.66, 4.84, 22.18], [3.32, 5.24, 23.11], [-3.32, 2.47, 23.16], [3.32, 4.94, 25.23], [-3.32, 2.77, 25.28], [-1.65, 2.39, 26.22], [4.97, 5.44, 26.32], [-1.59, 2.98, 28.01], [-1.58, 4.89, 28.09], [3.32, 5.43, 28.96], [-3.35, 2.77, 29.01], [3.91, 5.2, 48.41], [-1.37, 7.77, 47.01], [-1.36, 2.63, 47.02], [2.02, 5.19, 47.08], [1.99, 7.51, 47.1], [2.0, 2.87, 47.09], [0.06, 5.19, 45.81], [-0.15, 0.26, 45.34], [1.3, 7.64, 43.99], [1.3, 2.75, 43.99], [4.62, 5.19, 43.96], [-2.03, 2.58, 43.98], [-2.02, 7.8, 43.96], [2.75, 5.19, 42.59], [-4.17, 5.18, 42.28], [-2.72, 2.72, 40.9], [-2.72, 7.65, 40.9], [-6.04, 5.19, 40.9], [0.58, 2.57, 40.91], [0.63, 7.81, 40.89], [5.38, 5.19, 39.52], [-1.54, 5.18, 39.21], [-0.08, 2.72, 37.83], [-0.09, 7.65, 37.83], [-3.41, 5.19, 37.83], [3.21, 2.57, 37.84], [-3.39, 2.87, 37.82], [-5.28, 5.19, 36.45], [1.09, 5.18, 36.14], [2.65, 2.76, 34.73], [2.67, 7.62, 34.82], [-0.82, 5.18, 34.83], [-0.71, 7.51, 34.72], [-0.73, 2.86, 34.73], [-2.74, 5.17, 33.49], [3.65, 5.23, 33.39], [-0.26, 5.16, 31.7], [-0.0, 0.18, 32.69], [3.44, 5.27, 30.98], [2.06, 7.24, 31.25], [-1.85, 8.14, 31.08], [1.32, 2.58, 31.32]], "largest_force_eV_per_A": 0.035}, "notes_on_the_results": {"warnings": ["K₂PdCl₄'s bare levels, and so the dipole, are those of its partly filled plane, and may be far from a real surface's. So may the line-up, where the crystals hardly bond.", "The joined cell has rearranged, moving an atom of Cl in K₂PdCl₄ by 3.1 Å, and another search could end elsewhere.", "The crystals have begun to react or mix, and the values include that. These atoms have lost at least half of their shortest bonds to their own crystal, and are bonded to the other: 1 Cl of K₂PdCl₄ (from Pd to Sc)."]}, "run_times": ["structure search with the learned potential PET-MAD and D3 (170 atoms): 228 s on 16 vCPUs (Intel Xeon).", "r²SCAN+rVV10 potentials and edges of a bulk crystal in our DFT code, 2 runs (7 to 8 atoms): 4 to 6 s each on 16 vCPUs (AMD EPYC, Intel Xeon).", "HSE06 band edges of a bulk crystal in our DFT code, 2 runs (7 to 8 atoms): 5 to 6 s each on 16 vCPUs (AMD EPYC).", "r²SCAN+rVV10 relaxation of a slab in our DFT code, 3 runs (42 to 170 atoms): 22 to 241 s each on 16 vCPUs (AMD EPYC).", "r²SCAN+rVV10 single point of a slab in our DFT code, 3 runs (42 to 170 atoms): 42 to 317 s each on 16 vCPUs (AMD EPYC)."]}